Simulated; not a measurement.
{"formula": "Ba3Sr2Ti5O15", "space_group": "C2/m", "property": "relaxed structure and ground state", "method": {"name": "r²SCAN+rVV10", "program": "dft", "in_general": "The crystal is relaxed with density functional theory in a plane-wave PAW code, using r²SCAN+rVV10, with spin. That is r²SCAN, a meta-GGA functional, with the nonlocal rVV10 term for dispersion forces. DFT starts from a learned potential's guess (PET-MAD or PET-OMat) where that lies near the starting structure, and from the starting structure too where the guess goes far. A few collinear magnetic orders are tried wherever a moment survives, and the relaxation keeps the starting symmetry unless such an order lowers it. All this is at 0 K, for perfectly ordered crystals, without zero-point energy, spin–orbit coupling or a Hubbard U.", "caveats": ["The real crystal has Ba and Sr at random. This is an ordered model of it, in a supercell of five formula units, which isn't cubic."]}, "values": {"volume_Å3_per_atom": 12.32, "density_g_per_cm3": 5.75, "formation_energy_eV_per_atom": -3.498, "cohesive_energy_eV_per_atom": 6.61, "band_gap_eV": 2.21, "least_direct_gap_eV": 2.33, "magnetic_order": "none"}, "structure": {"cell": {"a": 16.744, "b": 5.586, "c": 6.842, "beta": 105.8}, "sites": [["Ba", "2a", 0, 0, 0], ["Ba", "4i", 0.4002, 0, 0.6016], ["Sr", "4i", 0.1997, 0, 0.8005], ["Ti", "2c", 0, 0, 0.5], ["Ti", "4i", 0.2011, 0, 0.2999], ["Ti", "4i", 0.3979, 0, 0.0995], ["O", "2b", 0, 0.5, 0], ["O", "4f", 0.25, 0.25, 0.5], ["O", "4i", 0.1006, 0, 0.3998], ["O", "4i", 0.2993, 0, 0.1988], ["O", "8j", 0.0523, 0.2475, 0.7003], ["O", "8j", 0.1533, 0.2504, 0.0972]], "relaxed_in": "r²SCAN+rVV10", "starting_structure": "a guess, made by putting Sr on some of the Ba sites of a supercell of BaTiO3", "before_relaxation": {"space_group": "C2/m", "cell": {"a": 16.793, "b": 5.598, "c": 6.856, "beta": 105.79}, "sites": [["Ba", "2a", 0, 0, 0], ["Ba", "4i", 0.4, 0, 0.6], ["Sr", "4i", 0.2, 0, 0.8], ["Ti", "2c", 0, 0, 0.5], ["Ti", "4i", 0.2, 0, 0.3], ["Ti", "4i", 0.4, 0, 0.1], ["O", "2b", 0, 0.5, 0], ["O", "4f", 0.25, 0.25, 0.5], ["O", "4i", 0.1, 0, 0.4], ["O", "4i", 0.3, 0, 0.2], ["O", "8j", 0.05, 0.25, 0.7], ["O", "8j", 0.15, 0.25, 0.1]]}}, "notes_on_the_results": {"notes": ["Relaxed Ba₃Sr₂Ti₅O₁₅: space group C2/m, 25 atoms in the primitive cell, 12.32 Å³ per atom, 5.75 g/cm³", "Neighbours: Ba1 and Ba2 have 12 O at 2.78 to 2.84 Å [BaO₁₂ cuboctahedron]. Sr has 12 O at 2.75 to 2.80 Å [SrO₁₂ cuboctahedron]. Ti1, Ti2 and Ti3 have 6 O at 1.95 to 2.01 Å [TiO₆ octahedron]. O1 has 2 Ti at 2.01 Å (180° apart) and 4 Ba (2 at 2.78 and 2 at 2.79 Å). O2 and O6 have 2 Ti at 1.96 to 1.98 Å (178 to 180° apart), 2 Ba at 2.79 to 2.84 Å and 2 Sr at 2.75 to 2.80 Å. O3 and O5 have 2 Ti at 1.98 to 1.99 Å (179 to 180° apart), 1 Sr at 2.75 to 2.79 Å and 3 Ba at 2.79 to 2.83 Å. O4 has 2 Ti at 1.95 Å (180° apart), 3 Sr (1 at 2.78 and 2 at 2.79 Å) and 1 Ba at 2.81 Å. The shortest Sr–Ti distance is 3.39 Å, Ba–Ti 3.41 Å, Ti–Ti 3.90 Å, Ba–Sr 3.94 Å, Ba–Ba 3.94 Å and Sr–Sr 3.95 Å.", "Formation energy: −3.498 eV per atom, from bcc Ba (space group Im-3m), fcc Sr (space group Fm-3m, ferromagnetic in r²SCAN+rVV10, unlike the real metal; the moments lower it by about 8 meV per atom), ω-Ti (space group P6/mmm, lower in r²SCAN+rVV10 than its usual form) and O₂ molecules.", "Magnetism: no moments survive from a start with parallel spins.", "Band gap (r²SCAN+rVV10): 2.21 eV, indirect, from the zone-boundary point k = (1, 0, −0.5) to Γ. The least direct gap is 2.33 eV, at a point near k = (0.1, 0.06, 0.11). Here k is in the reciprocal axes of the conventional cell."]}, "run_times": {"this_calculation": ["The learned potential PET-MAD, first guess at the structure, which DFT may not use (25 atoms): 16 s on 4 vCPUs (AMD EPYC).", "r²SCAN+rVV10 single point, 2 runs (25 atoms): 10 s (36 k-points, spin-polarised) and 10 s (147 k-points) on 16 vCPUs.", "r²SCAN+rVV10 relaxation (25 atoms, 36 k-points, 5 steps): 10 s on 16 vCPUs (AMD EPYC).", "r²SCAN+rVV10 single point with band energies, 4 runs (25 atoms, 36 k-points): from 7 s (bands at 35 k-points) to 11 s (bands at 86 k-points) on 16 vCPUs (AMD EPYC), summing to 36 s.", "Together these used 19 vCPU-minutes."]}}